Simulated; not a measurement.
{"capacitor": "A film of wurtzite AlN (0001), 8 cation planes thick, at the polar bulk's lattice, between Zr-ended ZrB₂(0001) electrodes", "model": "It's a periodic stack at 0 K, which starts as one domain with abrupt, coherent interfaces, though the search may move their outermost anions. One slab of the electrode joins the film's top to the next image's bottom, which shorts the capacitor. The cell's area is 8.3 Å², each plane has 1 of the film's cations, and the electrodes are strained onto it. Unless a change is named, the film starts stoichiometric, in whole bilayers. Polarisation is counted from the flat, layered form's, so it points to the metal-polar face.", "method": "Plane-wave PAW DFT in VASP 6.6.1 at 520 eV, with 16 irreducible k-points, Gaussian smearing of 0.15 eV and no spin. For each face the learned potential PET-MAD proposed structures, from a basin-hopping search of the registry and the outermost atoms' places, at one orientation of the electrode. The whole stack's atoms and its third cell vector were then relaxed in r²SCAN+rVV10, with PET-MAD proposing the steps. Every other method is a single point on that structure. A barrier is the distance from the Fermi level to the film's band edge, extrapolated to its outermost cations along the straight line of the electrostatic potential at its middle's atoms, whose slope is the field. In a polar (001) fluorite that line is fitted with a tail from each face, which falls to 31% a plane, so its field is the one that the middle would have without the faces' distortions. r²SCAN+rVV10's edges are those of a crystal that repeats the film's middle, on a Γ-centred mesh and without spin–orbit coupling. Each other method's edges are those, moved by its difference from r²SCAN+rVV10 in the bulk. r²SCAN+rVV10, PBEsol, LDA and RPBE, whose gaps are too small, are each self-consistent in the whole stack, as is TASK, whose gap is wider. The values with HSE06's edges keep r²SCAN+rVV10's potential and Fermi level in the stack. Here HSE06 is also self-consistent in the whole stack, electrode included, on a coarser mesh of 6 irreducible k-points. Its difference from r²SCAN+rVV10 on that mesh is added to r²SCAN+rVV10's values on the usual one. A hybrid isn't reliable in metals, so neither HSE06 value is a reference for the other. As a second code, Quantum ESPRESSO 7.5 repeats PBEsol on the same structure and k-points, with PseudoDojo's norm-conserving pseudopotentials at 84 Ry.", "known_errors": "These ideal interfaces miss our marks against measured ones, which are rough, oxidised and full of defects. Our 52 barriers with HSE06's edges are a mean of 0.6 eV (28%) off, counting three that we couldn't calculate as wholly wrong, and their changes between electrodes 0.47 eV (94%), with 71% of signs right. In GaN the Fermi level always came out too near the valence band, by up to 1.2 eV. In our own tests, HSE06 in the whole stack differed from its edges alone by a mean of 0.15 eV, and by up to 0.7 (25%). An electrode twice as thick moved two stacks' barriers by up to 0.07 eV (3%), and Quantum ESPRESSO matched VASP's PBEsol barriers to a mean of 0.01 eV (under 1%). Faces of nearly the same energy can have very different barriers, and the search can miss a lower one. Between HfO₂, Hf₀.₅Zr₀.₅O₂ and ZrO₂ on one electrode, beyond the usual shift between those films, 30% of the barriers differed by over 0.25 eV (14% of their mean), and the worst by 2.5 eV, which can reverse the change on switching. So such a difference may come from the face that was found, and not from the film or electrode.", "numerical_checks": "The relaxation took 4 DFT points, and left a largest force of 0.023 eV/Å. A single point with spin ended with no moment over 0.05 µB. A finer k-mesh moves PBEsol's barriers by up to 0.038 eV (0.9% of its gap), and the voltage across the film from 2.052 to 2.083 V (by 1%).", "the_film's_bulk": {"lattice": "stress-free", "atoms_in_its_cell": 4, "that_cell's_r²SCAN+rVV10_edges_A": [3.101, 3.101, 4.968], "angles_deg": [90.0, 90.0, 120.0], "gaps_eV": {"r²SCAN+rVV10": 4.93, "PBEsol": 4.22, "LDA": 4.32, "RPBE": 4.34, "TASK": 6.01, "HSE06": 5.67}, "the_polar_phase's_r²SCAN+rVV10_polarisation_across_the_film_uC_per_cm2": 135.2, "its_PBEsol_optical_permittivity": 4.7}, "the_electrodes": {"crystal": "AlB₂-type ZrB₂", "face": "Zr-ended ZrB₂(0001)", "r²SCAN+rVV10_bulk_a_b_c_A": [3.165, 3.165, 3.546], "principal_strains_to_fit_the_film_percent": [-2.0, -2.0], "atomic_planes": 7, "atoms_in_its_first_plane": {"Zr": 1}}, "outcome_polarised_upwards": "It stays polar, with 104% of the bulk's polarisation across its middle.", "barriers_at_the_bottom_and_top_eV": {"HSE06's edges on r²SCAN+rVV10's line-up": {"for_electrons": [0.79, 2.93], "for_holes": [4.94, 2.8]}, "r²SCAN+rVV10": {"for_electrons": [0.69, 2.84], "for_holes": [4.29, 2.15]}, "PBEsol": {"for_electrons": [0.35, 2.4], "for_holes": [3.93, 1.88]}, "LDA": {"for_electrons": [0.44, 2.49], "for_holes": [3.93, 1.89]}, "RPBE": {"for_electrons": [0.42, 2.48], "for_holes": [3.97, 1.91]}, "TASK": {"for_electrons": [1.35, 3.62], "for_holes": [4.72, 2.45]}, "HSE06 in the whole stack": {"for_electrons": [0.8, 3.07], "for_holes": [4.92, 2.66]}, "PBEsol in Quantum ESPRESSO": {"for_electrons": [0.33, 2.39], "for_holes": [3.93, 1.87]}}, "upward_field_in_the_film_MV_per_cm": {"r²SCAN+rVV10": 12.3, "PBEsol": 11.7, "LDA": 11.7, "RPBE": 11.8, "TASK": 13.0, "HSE06 in the whole stack": 13.0, "PBEsol in Quantum ESPRESSO": 11.8}, "barriers_on_the_coarser_mesh_eV": {"r²SCAN+rVV10": {"for_electrons": [0.66, 2.74], "for_holes": [4.32, 2.24]}, "HSE06": {"for_electrons": [0.77, 2.98], "for_holes": [4.95, 2.75]}}, "run_times": ["search for an interface's structure with the learned potential PET-MAD, 2 runs (18 atoms): 93 to 110 s each on 32 vCPUs (AMD EPYC).", "first relaxation of a capacitor with the learned potential PET-MAD (26 atoms): 9 s on 8 vCPUs (Intel Xeon).", "PBEsol single points of a capacitor, and of a crystal that repeats its film's middle, in Quantum ESPRESSO (26 atoms): 210 s on 32 vCPUs (AMD EPYC)."]}